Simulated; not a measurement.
{"reaction": "TiF4 + AlCl3 → TiClF3 + AlCl2F", "what": "Exchange of ligands in the gas: F on Ti changes places with Cl on the Al of AlCl3.", "about": "One reaction of two uncharged molecules in the gas. The first is a precursor for atomic layer or chemical vapour deposition, a fragment of one or the product of its earlier exchanges, and the other a co-reactant, etchant, by-product or radical that it may meet. Such reactions run where doses overlap, and are only analogues of those on a surface. The reaction was listed by rule, so the same pair may react faster in another way, and its molecules may never have been made. Each is taken as a monomer, though some, such as BH3 and many of Al's, dimerise. Formulas show which atoms are joined, and no multiple bonds.", "method": {"program": "PySCF 2.15.1, in Gaussian basis sets with density fitting. Elements beyond Kr have scalar-relativistic core potentials, and lighter ones no relativity.", "search": "The learned potential OrbMol-v2 searched each molecule's shapes, conformers and spins. It sought the path from random guesses with the bonds half made, and by drawing the free molecules together, and followed each saddle down on both sides. Isomers of one complex are taken to interconvert freely.", "structures": "The lowest few forms of each molecule and the lowest path's saddles were relaxed in ωB97X-D3(BJ), in def2-TZVP with def2-SVP on C and H. So were that path's intermediates, and the reactants' complex and the deepest one where the potential binds them by over 34 kJ/mol, in one whole spin. That functional also gave the harmonic vibrations (by finite differences), the dipoles, the Mayer bond orders and the Hirshfeld charges, whose free atoms are spherical, spin-restricted Hartree–Fock ones.", "energies": "Single points on those structures in def2-TZVPD, with no counterpoise correction. ωB97M-V is the main method, and each molecule has the spin that is lowest in it. Open shells are unrestricted, and so is a singlet saddle, pair's complex or molecule with a partly filled d shell, where ωB97X-D3(BJ) finds that lower. Those states were tested for stability only in that functional, from which the others start. The d⁰ molecules of Cr, Ru and Os were tested too, unless a doubt says otherwise, but are taken as open shells only where all four functionals prefer that by 8 kJ/mol or more, since exact exchange favours it. Other singlet molecules are restricted and untested. r²SCAN has no exact exchange, and usually puts barriers too low. Spin–orbit coupling is left out, but for the levels of free O, OH and halogen atoms, which are from separate first-order PBE0 runs in our DFT code.", "CCSD(T)": "On restricted Hartree–Fock orbitals with a frozen core, in def2-TZVPP, plus MP2's change on going to def2-QZVPP. It isn't extrapolated to a complete basis. Transition metals' outer s and p shells, and the d shells of Ga to Br and In to I, are correlated in these valence bases with no counterpoise correction, which overbinds their saddles and complexes (by up to 26 kJ/mol, or 39%, in a few tests in MP2).", "thermal_terms": "Ideal gases at 1 bar, of rigid rotors with unscaled harmonic vibrations, each in one conformer. The entropy of modes under about 100 cm⁻¹ is damped by Grimme's formula. All the methods share these terms.", "rates": "Transition-state theory from the free reactants over each saddle, with Eckart's tunnelling. That is in series with their meeting, as hard spheres 5 Å across, and with the products' parting, by detailed balance with such a meeting (or for a single product, with its falling apart at kT/h). They're forward rates, in the limit of high pressure, with any complex in a steady state. An error of 10 kJ/mol changes one eightfold at 300 °C. The shared entropies' error can be tenfold too, and isn't in the spread."}, "known_errors": ["Against measurements on small molecules, ωB97M-V missed three of our five marks. Its reaction enthalpies are off by 7 kJ/mol on average (8%) in 27 cases with no transition metal, which passed, and by 20 (24%) in 14 with one, which missed. Its 16 rates of abstraction are off threefold on average, which passed. Its 12 other rates are off twentyfold, and their changes between like cases by 106%, which missed. The worst are its only two of transition metals: Ti(NMe2)4 with NH3 is ten million times too slow, for no known reason, and Fe(CO)4 with H2, which changes spin, 20,000 times too fast. Its 20 activation energies are off by 7 kJ/mol (42%), which missed. In that order CCSD(T), which lacks that Ti case, is off by 6%, 16%, elevenfold, eightfold and 21%. Four more cases have no calculated rate. Nearly all the rates are of silanes and germanes, and none is of Mo, W, Ru, Rh or Ir, nor of an exchange between centres, a silylation, an addition to an oxo or a transfer of O.", "In 47 random cases with a rate, most of them small, a separate search from other random starts gave one over ten times higher in 1 (2%), by 300,000 times, and over ten times lower in 2.", "DFT refines only the potential's lowest saddle for a stage, unless that fails. "], "molecules": {"TiF4": {"spin": "singlet", "reacting_bonds": ["Ti–F 1.74 Å, order 0.98"], "dipole_D": 0.0, "symmetry_number": 12}, "AlCl3": {"spin": "singlet", "reacting_bonds": ["Al–Cl 2.07 Å, order 1.27"], "charges_e": ["Al +0.54"], "dipole_D": 0.0, "symmetry_number": 6}, "TiClF3": {"spin": "singlet", "reacting_bonds": ["Ti–Cl 2.17 Å, order 1.12"], "dipole_D": 0.09, "symmetry_number": 3}, "AlCl2F": {"spin": "singlet", "reacting_bonds": ["Al–F 1.64 Å, order 1.15"], "charges_e": ["Al +0.64"], "dipole_D": 0.42, "symmetry_number": 2}}, "reaction_enthalpy_at_298_K_kJ_mol": {"ωB97M-V": 5.8, "PW6B95-D3(BJ)": 2.0, "PBE0-D3(BJ)": 5.7, "r²SCAN-D4": 2.5, "CCSD(T)": -3.0, "range": "8.8 kJ/mol, of values near zero", "signs": "differ"}, "of_which_zero_point_kJ_mol": 0.2, "reaction_entropy_at_298_K_J_mol_K": 20.1, "ωB97M-V_reaction_free_energy_at_1_bar_kJ_mol": {"100 °C": -1.7, "200 °C": -3.7, "300 °C": -5.7, "400 °C": -7.8}, "paths": [{"whole_spin": "singlet", "tries": 64, "path": "The lowest found. A lower one may exist.", "stages": [{"no_barrier": "On the potential the free reactants can fall together into an intermediate with both the old and the new bonds with no barrier. ωB97X-D3(BJ) single points at 23 places on that approach, from +0 to -113 kJ/mol over those molecules in their lowest spins, show none over 4 kJ/mol, though one between two of them wouldn't show, and that functional and basis tend to bind more than ωB97M-V does."}, {"no_barrier": "On the potential the free products can fall together into an intermediate with both the old and the new bonds with no barrier. ωB97X-D3(BJ) single points at 21 places on that approach, from +0 to -120 kJ/mol over those molecules in their lowest spins, show none over 4 kJ/mol, though one between two of them wouldn't show, and that functional and basis tend to bind more than ωB97M-V does."}], "lowest_complexes_found": [{"what": "the products' complex", "enthalpy_over_the_free_reactants_at_298_K_kJ_mol": {"ωB97M-V": -104.6, "PW6B95-D3(BJ)": -109.6, "PBE0-D3(BJ)": -99.9, "r²SCAN-D4": -113.6, "range": "13.7 kJ/mol, 13% of their mean size", "signs": "agree"}, "entropy_at_298_K_J_mol_K": -153.5, "parting": ["Ti–F 2.02 Å, order 0.38", "Al–Cl 4.05 Å, order 0.00"], "forming": ["Ti–Cl 2.15 Å, order 1.24", "Al–F 1.78 Å, order 0.67"], "other_bonds_between_the_two": ["F–Al 1.78 Å, order 0.66"], "charge_on_the_first_reactants_atoms_e": -0.05}, {"what": "an intermediate with both the old and the new bonds", "enthalpy_over_the_free_reactants_at_298_K_kJ_mol": {"ωB97M-V": -90.1, "PW6B95-D3(BJ)": -91.9, "PBE0-D3(BJ)": -87.5, "r²SCAN-D4": -96.0, "range": "8.5 kJ/mol, 9% of their mean size", "signs": "agree"}, "entropy_at_298_K_J_mol_K": -152.2, "parting": ["Ti–F 2.05 Å, order 0.35", "Al–Cl 2.25 Å, order 0.67"], "forming": ["Ti–Cl 2.41 Å, order 0.65", "Al–F 1.75 Å, order 0.69"], "charge_on_the_first_reactants_atoms_e": -0.03}]}], "rates": {"no_saddle": "The methods enter only by the reaction's free energy, so their agreement says nothing of the rate's error.", "°C": [100, 200, 300, 400], "log10_rate_constant_cm3_per_molecule_and_s": {"ωB97M-V": [-9.8, -9.7, -9.6, -9.5], "PW6B95-D3(BJ)": [-9.6, -9.6, -9.5, -9.5], "PBE0-D3(BJ)": [-9.8, -9.6, -9.6, -9.5], "r²SCAN-D4": [-9.6, -9.6, -9.5, -9.5], "CCSD(T)": [-9.6, -9.5, -9.5, -9.5], "range": [0.2, 0.2, 0.1, 0.0]}, "ωB97M-V_log10_chance_per_collision": [-0.2, -0.1, -0.1, -0.1], "ωB97M-V_limited_at_300_°C_by": "the reactants' meeting, so this is only a ceiling, and the need to line up can make the real rate far lower"}, "run_times": ["search over shapes, conformers and spins, with the learned potential OrbMol-v2, 4 runs (4 to 5 atoms): 13 to 18 s each on 4 vCPUs (AMD EPYC).", "ωB97X-D3(BJ) relaxations and vibrations, and single points in four functionals, in PySCF, 2 runs (5 atoms): 105 to 138 s each on 8 vCPUs (AMD EPYC).", "ωB97X-D3(BJ) relaxations and vibrations, and single points in four functionals, in PySCF, 2 runs (4 atoms): 68 to 91 s each on 4 vCPUs (AMD EPYC).", "search for a reaction's path, with the learned potential OrbMol-v2 (9 atoms): 239 s on 16 vCPUs (AMD EPYC).", "ωB97X-D3(BJ) single points along a path, in PySCF, 2 runs (9 atoms): 263 to 367 s each on 16 vCPUs (AMD EPYC).", "ωB97X-D3(BJ) relaxation of a complex, its vibrations, and single points in four functionals, in PySCF, 3 runs (9 atoms): 590 to 816 s each on 16 vCPUs (AMD EPYC).", "CCSD(T) in a triple-zeta basis, and MP2 in that and a quadruple-zeta one, in PySCF, 2 runs (5 atoms): 162 to 285 s each on 8 vCPUs (AMD EPYC).", "CCSD(T) in a triple-zeta basis, and MP2 in that and a quadruple-zeta one, in PySCF, 2 runs (4 atoms): 62 to 81 s each on 4 vCPUs (AMD EPYC)."]}